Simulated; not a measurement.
{"formula": "RbTiPo2", "space_group": "C2/c", "property": "Bader charges", "method": {"name": "r²SCAN+rVV10, with Bader's analysis of the density", "program": "our DFT code", "known_error": "In our tests on over 100 crystals, our DFT code's and VASP's mean charges of an element differed by 0.01 e in the median, and by about 0.3 e at most, in perchlorates, where our DFT code's match a calculation with all the electrons."}, "notes": ["A Bader charge is not an oxidation state: in a salt it's usually smaller, and in an alloy it also counts how the atoms share the space.", "Our own script averages the atoms' charges, and gives any maximum of the density on a bond between two like atoms of a non-metal or metalloid to those atoms.", "The values leave out spin–orbit coupling.", "The remaining notes are on the crystal's structure and ground state.", "Nearly all the compounds of Po from which the hull is built are copies of like elements' compounds, so a missing competing phase is likelier than usual.", "Without a U, the gap in r²SCAN+rVV10 of a compound with moments on an open d shell can be several times too narrow.", "r²SCAN+rVV10 can choose the wrong magnetic order, or give one to a crystal that really has none."], "caution": "The crystal's structure or ground state is in some doubt; see the notes after the results.", "structure": {"cell": {"a": 8.123, "b": 13.35, "c": 6.506, "beta": 114.63}, "sites": [["Rb", "4e", 0, 0.1394, 0.25], ["Ti", "4e", 0, 0.5022, 0.25], ["Po", "8f", 0.2132, 0.3825, 0.1149]], "relaxed_in": "r²SCAN+rVV10", "starting_structure": "a guess, made by putting other elements into another crystal's structure, with its cell estimated from like compounds, by learned potentials and a fit to DFT's volumes"}, "values": {"mean_charges_e": {"Rb": 0.8, "Ti": 1.28, "Po": -1.04}, "mean_basin_volumes_Å3": {"Rb": 31.7, "Ti": 14.7, "Po": 57.0}}, "ground_state": {"method": "r²SCAN+rVV10", "program": "our DFT code", "energy_above_hull_meV_per_atom": 0, "magnetic_order": "antiferromagnetic"}, "notes_on_the_results": {"notes": ["The remaining notes are on the crystal's structure and ground state.", "The ground state's band edges weren't searched for again with spin–orbit coupling, so its gap with that may be too wide."]}, "run_times": {"this_property": ["Our DFT code, r²SCAN+rVV10 single point with Bader charges (16 atoms, 80 k-points, spin-polarised): 2.4 min on 16 vCPUs (Intel Xeon)."]}}